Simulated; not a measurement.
{"reaction": "Al(CH3CH(CH3)O)(CH3)2 + Si(NH2)(OSiH3)3 → Al(CH3)2(NH2) + Si(OSiH3)3(OCH(CH3)2)", "site": "Si(NH2)(OSiH3)3 stands for an amino group on oxide. The surface is silicon oxynitride.", "what": "Exchange. It breaks Al–O and Si–N, and makes Al–N and Si–O.", "abbreviations": {"CH3CH(CH3)O": "isopropoxide"}, "about": "In area-selective deposition, unwanted growth often starts at a few sites or flaws of the surface that should stay bare. This is one first reaction at such a site, of a precursor, a fragment of one, an inhibitor, a co-reactant or a by-product. The second reactant is a small molecule that stands for one site of a surface, and its other groups only cap the bonds that would go on into the solid. It's free in the gas, so it lacks the solid's stiffness, crowding and neighbouring sites, and a cap that bends round and binds can set a value or a trend. Each molecule is taken as a monomer, though some dimerise, as many of Al's do. The entropies and rates are those of two free molecules, so they don't give a chance of sticking to a surface. The reaction was listed by rule, so the same pair may react faster in another way, and its molecules may never have been made. A complex may be held by a cap, and needn't be the lowest. Formulas show which atoms were joined at the start, and no multiple bonds.", "method": {"program": "PySCF 2.15.1, in Gaussian basis sets with density fitting. Elements beyond Kr have scalar-relativistic core potentials, and lighter ones no relativity.", "search": "The learned potential OrbMol-v2 searched each molecule's shapes, conformers and spins. It sought the path from random guesses with the bonds half made, and by drawing the free molecules together, and followed each saddle down on both sides. Isomers of one complex are taken to interconvert freely.", "structures": "The lowest few forms of each molecule and the lowest path's saddles were relaxed in ωB97X-D3(BJ), in def2-TZVP with def2-SVP on C and H. So were that path's intermediates, and the reactants' complex and the deepest one where the potential binds them by over 34 kJ/mol, in one whole spin. That functional also gave the harmonic vibrations (by finite differences), the dipoles, the Mayer bond orders and the Hirshfeld charges, whose free atoms are spherical, spin-restricted Hartree–Fock ones.", "energies": "Single points on those structures in def2-TZVPD, with no counterpoise correction. ωB97M-V is the main method, and each molecule has the spin that is lowest in it. Open shells are unrestricted, and so is a singlet saddle, pair's complex or molecule with a partly filled d shell, where ωB97X-D3(BJ) finds that lower. Those states were tested for stability only in that functional, from which the others start. The d⁰ molecules of Cr, Ru and Os were tested too, unless a doubt says otherwise, but are taken as open shells only where all four functionals prefer that by 8 kJ/mol or more, since exact exchange favours it. Other singlet molecules are restricted and untested. r²SCAN has no exact exchange, and usually puts barriers too low. Spin–orbit coupling is left out, but for the levels of free O, OH and halogen atoms, which are from separate first-order PBE0 runs in our DFT code.", "thermal_terms": "Ideal gases at 1 bar, of rigid rotors with unscaled harmonic vibrations, each in one conformer. The entropy of modes under about 100 cm⁻¹ is damped by Grimme's formula. All the methods share these terms.", "rates": "Transition-state theory from the free reactants over each saddle, with Eckart's tunnelling. That is in series with their meeting, as hard spheres 5 Å across, and with the products' parting, by detailed balance with such a meeting (or for a single product, with its falling apart at kT/h). They're forward rates, in the limit of high pressure, with any complex in a steady state. An error of 10 kJ/mol changes one eightfold at 300 °C. The shared entropies' error can be tenfold too, and isn't in the spread."}, "known_errors": ["Against measurements on small molecules, ωB97M-V missed three of our five marks. Its reaction enthalpies are off by 7 kJ/mol on average (8%) in 27 cases with no transition metal, which passed, and by 20 (24%) in 14 with one, which missed. Its 16 rates of abstraction are off threefold on average, which passed. Its 12 other rates are off twentyfold, and their changes between like cases by 106%, which missed. The worst are its only two of transition metals: Ti(NMe2)4 with NH3 is ten million times too slow, for no known reason, and Fe(CO)4 with H2, which changes spin, 20,000 times too fast. Its 20 activation energies are off by 7 kJ/mol (42%), which missed. In that order CCSD(T), which lacks that Ti case, is off by 6%, 16%, elevenfold, eightfold and 21%. Four more cases have no calculated rate. Nearly all the rates are of silanes and germanes, and none is of Mo, W, Ru, Rh or Ir, nor of an exchange between centres, a silylation, an addition to an oxo or a transfer of O.", "In 47 random cases with a rate, most of them small, a separate search from other random starts gave one over ten times higher in 1 (2%), by 300,000 times, and over ten times lower in 2.", "DFT refines only the potential's lowest saddle for a stage, unless that fails. ", "No site's model was checked against a measurement on a surface. So a small difference between two sites may be chance."], "molecules": {"Al(CH3CH(CH3)O)(CH3)2": {"spin": "singlet", "reacting_bonds": ["Al–O 1.70 Å, order 1.14"], "charges_e": ["Al +0.61"], "dipole_D": 0.99, "symmetry_number": 1}, "Si(NH2)(OSiH3)3": {"spin": "singlet", "reacting_bonds": ["Si–N 1.70 Å, order 1.31"], "charges_e": ["Si +0.58"], "dipole_D": 1.16, "symmetry_number": 1}, "Al(CH3)2(NH2)": {"spin": "singlet", "reacting_bonds": ["Al–N 1.78 Å, order 1.20"], "charges_e": ["Al +0.58"], "dipole_D": 0.51, "symmetry_number": 2}, "Si(OSiH3)3(OCH(CH3)2)": {"spin": "singlet", "reacting_bonds": ["Si–O 1.62 Å, order 1.22"], "charges_e": ["Si +0.60"], "dipole_D": 1.75, "symmetry_number": 1}}, "reaction_enthalpy_at_298_K_kJ_mol": {"ωB97M-V": -8.0, "PW6B95-D3(BJ)": -7.9, "PBE0-D3(BJ)": -6.3, "r²SCAN-D4": -7.7, "range": "1.7 kJ/mol, of values near zero", "signs": "agree"}, "of_which_zero_point_kJ_mol": 1.4, "reaction_entropy_at_298_K_J_mol_K": -31.5, "ωB97M-V_reaction_free_energy_at_1_bar_kJ_mol": {"100 °C": 3.7, "200 °C": 6.8, "300 °C": 9.9, "400 °C": 12.9}, "paths": [{"whole_spin": "singlet", "tries": 124, "path": "The lowest found. A lower one may exist.", "stages": [{"saddle_between": "the reactants' complex and an intermediate with both the old and the new bonds, by descents on the potential, whose saddle is like this one", "imaginary_mode_cm-1": "86i", "enthalpy_over_the_free_reactants_at_298_K_kJ_mol": {"ωB97M-V": -98.9, "PW6B95-D3(BJ)": -100.9, "PBE0-D3(BJ)": -97.5, "r²SCAN-D4": -96.2, "range": "4.7 kJ/mol, 5% of their mean size", "signs": "agree"}, "of_which_zero_point_kJ_mol": 14.3, "entropy_at_298_K_J_mol_K": -273.4, "parting": ["Al–O 1.78 Å, order 0.76", "Si–N 1.79 Å, order 1.01"], "forming": ["Al–N 2.01 Å, order 0.57", "Si–O 2.37 Å, order 0.21"], "charge_on_the_first_reactants_atoms_e": -0.11, "structure_Å": "Al 0.00 0.00 0.00; C 0.03 -1.89 0.54; H -0.16 -2.02 1.62; H -0.70 -2.52 0.00; H 1.03 -2.32 0.35; C 1.58 1.10 0.37; H 2.51 0.54 0.19; H 1.62 2.02 -0.25; H 1.61 1.44 1.42; C -3.30 -0.77 0.64; H -3.46 -0.96 -0.43; H -2.63 -1.54 1.04; H -4.27 -0.86 1.15; C -2.73 0.63 0.84; H -3.48 1.36 0.51; C -2.40 0.90 2.31; H -2.00 1.91 2.44; H -3.29 0.79 2.94; H -1.63 0.18 2.67; O -1.57 0.85 0.05; N -0.26 0.05 -1.99; H -0.67 -0.83 -2.28; H 0.56 0.19 -2.57; Si -1.44 1.38 -2.26; O -1.22 1.63 -3.88; Si -1.07 3.03 -4.73; H 0.29 3.60 -4.55; H -1.28 2.71 -6.16; H -2.08 4.03 -4.29; O -3.00 0.91 -2.19; Si -4.10 0.75 -3.40; H -3.72 -0.36 -4.30; H -5.40 0.44 -2.76; H -4.22 2.01 -4.18; O -0.98 2.80 -1.64; Si -1.27 3.63 -0.24; H -2.68 3.47 0.20; H -1.07 5.06 -0.61; H -0.33 3.30 0.84"}, {"no_barrier": "On the potential the free products can fall together into an intermediate with both the old and the new bonds with no barrier. ωB97X-D3(BJ) single points at 24 places on that approach, from +4 to -132 kJ/mol over those molecules in their lowest spins, show none over 4 kJ/mol, though one between two of them wouldn't show, and that functional and basis tend to bind more than ωB97M-V does."}], "lowest_complexes_found": [{"what": "an intermediate with both the old and the new bonds", "enthalpy_over_the_free_reactants_at_298_K_kJ_mol": {"ωB97M-V": -111.8, "PW6B95-D3(BJ)": -119.4, "PBE0-D3(BJ)": -112.3, "r²SCAN-D4": -109.6, "range": "9.8 kJ/mol, 9% of their mean size", "signs": "agree"}, "entropy_at_298_K_J_mol_K": -273.8, "parting": ["Al–O 1.89 Å, order 0.54", "Si–N 1.94 Å, order 0.93"], "forming": ["Al–N 1.91 Å, order 0.72", "Si–O 1.75 Å, order 0.77"], "charge_on_the_first_reactants_atoms_e": 0.12}, {"what": "the reactants' complex", "enthalpy_over_the_free_reactants_at_298_K_kJ_mol": {"ωB97M-V": -113.6, "PW6B95-D3(BJ)": -118.8, "PBE0-D3(BJ)": -111.4, "r²SCAN-D4": -110.3, "range": "8.5 kJ/mol, 7% of their mean size", "signs": "agree"}, "entropy_at_298_K_J_mol_K": -259.2, "parting": ["Al–O 1.77 Å, order 0.84", "Si–N 1.77 Å, order 1.04"], "forming": ["Al–N 2.04 Å, order 0.56", "Si–O 3.04 Å, order 0.00"], "charge_on_the_first_reactants_atoms_e": -0.2}]}], "rates": {"°C": [100, 200, 300, 400], "log10_rate_constant_cm3_per_molecule_and_s": {"ωB97M-V": [-10.2, -10.3, -11.0, -12.0], "PW6B95-D3(BJ)": [-10.2, -10.3, -10.9, -11.9], "PBE0-D3(BJ)": [-10.4, -10.5, -11.2, -12.1], "r²SCAN-D4": [-10.2, -10.4, -11.2, -12.2], "range": [0.2, 0.2, 0.3, 0.3]}, "ωB97M-V_log10_chance_per_collision": [-0.6, -0.8, -1.5, -2.6], "ωB97M-V_limited_at_300_°C_by": "a saddle", "ωB97M-V_tunnelling_factor_at_the_highest_saddle": [1.0, 1.0, 1.0, 1.0]}, "doubts": ["Some of these results are doubtful; see the notes after them."], "notes_on_the_results": {"doubts": ["Its highest saddle lies below the free reactants in electronic energy, where transition-state theory overstates the rate. No barrier was sought on the way into the complex before it."]}, "run_times": ["search over shapes, conformers and spins, with the learned potential OrbMol-v2, 3 runs (12 to 20 atoms): 33 to 70 s each on 4 vCPUs (AMD EPYC, Intel Xeon).", "ωB97X-D3(BJ) relaxations and vibrations, and single points in four functionals, in PySCF (20 atoms): 726 s on 8 vCPUs (AMD EPYC).", "ωB97X-D3(BJ) relaxations and vibrations, and single points in four functionals, in PySCF, 2 runs (19 to 27 atoms): 1,183 to 3,395 s each on 16 vCPUs (AMD EPYC).", "ωB97X-D3(BJ) relaxations and vibrations, and single points in four functionals, in PySCF (12 atoms): 350 s on 4 vCPUs (AMD EPYC).", "search over shapes, conformers and spins, with the learned potential OrbMol-v2 (27 atoms): 177 s on 16 vCPUs (AMD EPYC).", "search for a reaction's path, with the learned potential OrbMol-v2 (39 atoms): 2,651 s on 16 vCPUs (AMD EPYC).", "ωB97X-D3(BJ) saddle search and vibrations, and single points in four functionals, in PySCF (39 atoms): 6,187 s on 32 vCPUs (AMD EPYC).", "ωB97X-D3(BJ) single points along a path, in PySCF (39 atoms): 1,282 s on 32 vCPUs (AMD EPYC).", "ωB97X-D3(BJ) relaxation of a complex, its vibrations, and single points in four functionals, in PySCF, 2 runs (39 atoms): 7,354 to 8,633 s each on 32 vCPUs (AMD EPYC, Intel Xeon)."]}